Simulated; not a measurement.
{"reaction": "CH3C(O)OH + Si(O)(OSiH3)3 → CH2C(O)OH + Si(OH)(OSiH3)3", "site": "Si(O)(OSiH3)3 stands for a non-bridging oxygen, which is an Si–O radical. The surface is silica.", "what": "Abstraction. It breaks C–H, and makes O–H.", "about": "In area-selective deposition, unwanted growth often starts at a few sites or flaws of the surface that should stay bare. This is one first reaction at such a site, of a precursor, a fragment of one, an inhibitor, a co-reactant or a by-product. The second reactant is a small molecule that stands for one site of a surface, and its other groups only cap the bonds that would go on into the solid. It's free in the gas, so it lacks the solid's stiffness, crowding and neighbouring sites, and a cap that bends round and binds can set a value or a trend. Each molecule is taken as a monomer, though some dimerise, as many of Al's do. The entropies and rates are those of two free molecules, so they don't give a chance of sticking to a surface. The reaction was listed by rule, so the same pair may react faster in another way, and its molecules may never have been made. A complex may be held by a cap, and needn't be the lowest. Formulas show which atoms were joined at the start, and no multiple bonds.", "method": {"program": "PySCF 2.15.1, in Gaussian basis sets with density fitting. Elements beyond Kr have scalar-relativistic core potentials, and lighter ones no relativity.", "search": "The learned potential OrbMol-v2 searched each molecule's shapes, conformers and spins. It sought the path from random guesses with the bonds half made, and by drawing the free molecules together, and followed each saddle down on both sides. Isomers of one complex are taken to interconvert freely.", "structures": "The lowest few forms of each molecule and the lowest path's saddles were relaxed in ωB97X-D3(BJ), in def2-TZVP with def2-SVP on C and H. So were that path's intermediates, and the reactants' complex and the deepest one where the potential binds them by over 34 kJ/mol, in one whole spin. That functional also gave the harmonic vibrations (by finite differences), the dipoles, the Mayer bond orders and the Hirshfeld charges, whose free atoms are spherical, spin-restricted Hartree–Fock ones.", "energies": "Single points on those structures in def2-TZVPD, with no counterpoise correction. ωB97M-V is the main method, and each molecule has the spin that is lowest in it. Open shells are unrestricted, and so is a singlet saddle, pair's complex or molecule with a partly filled d shell, where ωB97X-D3(BJ) finds that lower. Those states were tested for stability only in that functional, from which the others start. The d⁰ molecules of Cr, Ru and Os were tested too, unless a doubt says otherwise, but are taken as open shells only where all four functionals prefer that by 8 kJ/mol or more, since exact exchange favours it. Other singlet molecules are restricted and untested. r²SCAN has no exact exchange, and usually puts barriers too low. Spin–orbit coupling is left out, but for the levels of free O, OH and halogen atoms, which are from separate first-order PBE0 runs in our DFT code.", "CCSD(T)": "On restricted Hartree–Fock orbitals with a frozen core, in def2-TZVPP, plus MP2's change on going to def2-QZVPP. It isn't extrapolated to a complete basis. Transition metals' outer s and p shells, and the d shells of Ga to Br and In to I, are correlated in these valence bases with no counterpoise correction, which overbinds their saddles and complexes (by up to 26 kJ/mol, or 39%, in a few tests in MP2).", "thermal_terms": "Ideal gases at 1 bar, of rigid rotors with unscaled harmonic vibrations, each in one conformer. The entropy of modes under about 100 cm⁻¹ is damped by Grimme's formula. All the methods share these terms.", "rates": "Transition-state theory from the free reactants over each saddle, with Eckart's tunnelling. That is in series with their meeting, as hard spheres 5 Å across, and with the products' parting, by detailed balance with such a meeting (or for a single product, with its falling apart at kT/h). They're forward rates, in the limit of high pressure, with any complex in a steady state. An error of 10 kJ/mol changes one eightfold at 300 °C. The shared entropies' error can be tenfold too, and isn't in the spread."}, "known_errors": ["Against measurements on small molecules, ωB97M-V missed three of our five marks. Its reaction enthalpies are off by 7 kJ/mol on average (8%) in 27 cases with no transition metal, which passed, and by 20 (24%) in 14 with one, which missed. Its 16 rates of abstraction are off threefold on average, which passed. Its 12 other rates are off twentyfold, and their changes between like cases by 106%, which missed. The worst are its only two of transition metals: Ti(NMe2)4 with NH3 is ten million times too slow, for no known reason, and Fe(CO)4 with H2, which changes spin, 20,000 times too fast. Its 20 activation energies are off by 7 kJ/mol (42%), which missed. In that order CCSD(T), which lacks that Ti case, is off by 6%, 16%, elevenfold, eightfold and 21%. Four more cases have no calculated rate. Nearly all the rates are of silanes and germanes, and none is of Mo, W, Ru, Rh or Ir, nor of an exchange between centres, a silylation, an addition to an oxo or a transfer of O.", "In 47 random cases with a rate, most of them small, a separate search from other random starts gave one over ten times higher in 1 (2%), by 300,000 times, and over ten times lower in 2.", "DFT refines only the potential's lowest saddle for a stage, unless that fails. ", "No site's model was checked against a measurement on a surface. So a small difference between two sites may be chance."], "molecules": {"CH3C(O)OH": {"spin": "singlet", "reacting_bonds": ["C–H 1.10 Å, order 0.95"], "charges_e": ["C -0.11"], "dipole_D": 1.77, "symmetry_number": 1}, "Si(O)(OSiH3)3": {"spin": "doublet", "dipole_D": 1.33, "symmetry_number": 1}, "CH2C(O)OH": {"spin": "doublet", "dipole_D": 1.79, "symmetry_number": 1}, "Si(OH)(OSiH3)3": {"spin": "singlet", "reacting_bonds": ["O–H 0.96 Å, order 0.93"], "charges_e": ["O -0.31"], "dipole_D": 0.85, "symmetry_number": 1}}, "reaction_enthalpy_at_298_K_kJ_mol": {"ωB97M-V": -96.0, "PW6B95-D3(BJ)": -92.4, "PBE0-D3(BJ)": -96.2, "r²SCAN-D4": -100.1, "CCSD(T)": -103.0, "range": "10.6 kJ/mol, 11% of their mean size", "signs": "agree"}, "of_which_zero_point_kJ_mol": -4.2, "reaction_entropy_at_298_K_J_mol_K": -13.0, "ωB97M-V_reaction_free_energy_at_1_bar_kJ_mol": {"100 °C": -91.8, "200 °C": -91.6, "300 °C": -91.8, "400 °C": -92.3}, "paths": [{"whole_spin": "doublet", "tries": 224, "path": "The lowest found. A lower one may exist.", "stages": [{"saddle_between": "the reactants' complex and the products' complex, by descents on the potential, whose saddle is like this one", "imaginary_mode_cm-1": "1030i", "enthalpy_over_the_free_reactants_at_298_K_kJ_mol": {"ωB97M-V": -14.8, "PW6B95-D3(BJ)": -22.9, "PBE0-D3(BJ)": -25.1, "r²SCAN-D4": -35.8, "range": "21.0 kJ/mol, 85% of their mean size", "signs": "agree"}, "of_which_zero_point_kJ_mol": -6.1, "entropy_at_298_K_J_mol_K": -221.0, "parting": ["C–H 1.21 Å, order 0.69"], "forming": ["O–H 1.33 Å, order 0.30"], "charge_on_the_first_reactants_atoms_e": 0.2, "spin_on_them": 0.35, "structure_Å": "C 0.00 0.00 0.00; H 0.87 -0.43 -0.50; H 0.20 -0.17 1.18; H -0.94 -0.53 -0.20; C -0.14 1.48 -0.15; O -1.11 2.11 0.21; O 0.94 2.06 -0.70; H 0.78 3.02 -0.70; O 0.20 -0.19 2.51; Si -1.24 0.39 3.11; O -2.45 0.01 2.12; Si -3.67 0.75 1.29; H -3.70 2.21 1.56; H -4.94 0.14 1.75; H -3.51 0.47 -0.15; O -1.40 -0.33 4.55; Si -1.30 0.22 6.10; H -1.27 -0.97 6.99; H -0.07 1.02 6.28; H -2.48 1.05 6.43; O -1.19 1.99 3.37; Si -0.50 3.43 2.99; H -1.46 4.28 2.26; H 0.73 3.23 2.18; H -0.12 4.09 4.27"}], "lowest_complexes_found": [{"what": "the products' complex", "enthalpy_over_the_free_reactants_at_298_K_kJ_mol": {"ωB97M-V": -143.1, "PW6B95-D3(BJ)": -136.6, "PBE0-D3(BJ)": -143.1, "r²SCAN-D4": -148.2, "range": "11.6 kJ/mol, 8% of their mean size", "signs": "agree"}, "entropy_at_298_K_J_mol_K": -199.8, "parting": ["C–H 4.36 Å, order 0.00"], "forming": ["O–H 0.97 Å, order 0.91"], "charge_on_the_first_reactants_atoms_e": 0.22, "spin_on_them": 0.99}, {"what": "the reactants' complex", "enthalpy_over_the_free_reactants_at_298_K_kJ_mol": {"ωB97M-V": -55.2, "PW6B95-D3(BJ)": -58.5, "PBE0-D3(BJ)": -56.6, "r²SCAN-D4": -69.3, "range": "14.1 kJ/mol, 24% of their mean size", "signs": "agree"}, "entropy_at_298_K_J_mol_K": -203.6, "parting": ["C–H 1.10 Å, order 0.96"], "forming": ["O–H 4.83 Å, order 0.00"], "other_bonds_between_the_two": ["O–O 2.39 Å, order 0.12"], "charge_on_the_first_reactants_atoms_e": 0.15, "spin_on_them": 0.12}]}], "rates": {"°C": [100, 200, 300, 400], "log10_rate_constant_cm3_per_molecule_and_s": {"ωB97M-V": [-15.8, -16.0, -16.1, -16.1], "PW6B95-D3(BJ)": [-14.7, -15.1, -15.3, -15.4], "PBE0-D3(BJ)": [-14.4, -14.9, -15.1, -15.3], "r²SCAN-D4": [-12.9, -13.7, -14.2, -14.4], "range": [2.9, 2.3, 1.9, 1.7]}, "ωB97M-V_log10_chance_per_collision": [-6.4, -6.6, -6.7, -6.7], "ωB97M-V_limited_at_300_°C_by": "a saddle", "ωB97M-V_tunnelling_factor_at_the_highest_saddle": [1.0, 1.0, 1.0, 1.0]}, "doubts": ["Some of these results are doubtful; see the notes after them."], "notes_on_the_results": {"doubts": ["Its highest saddle lies below the free reactants in electronic energy, where transition-state theory overstates the rate. No barrier was sought on the way into the complex before it."]}, "run_times": ["search over shapes, conformers and spins, with the learned potential OrbMol-v2, 4 runs (7 to 18 atoms): 22 to 70 s each on 4 vCPUs (AMD EPYC, Intel Xeon).", "ωB97X-D3(BJ) relaxations and vibrations, and single points in four functionals, in PySCF, 2 runs (7 to 8 atoms): 142 to 198 s each on 4 vCPUs (AMD EPYC).", "ωB97X-D3(BJ) relaxations and vibrations, and single points in four functionals, in PySCF, 2 runs (17 to 18 atoms): 841 to 2,027 s each on 16 vCPUs (AMD EPYC, Intel Xeon).", "search for a reaction's path, with the learned potential OrbMol-v2, 2 runs (25 atoms): 392 to 981 s each on 16 vCPUs (AMD EPYC, Intel Xeon).", "ωB97X-D3(BJ) saddle search and vibrations, and single points in four functionals, in PySCF (25 atoms): 5,065 s on 16 vCPUs (AMD EPYC).", "ωB97X-D3(BJ) relaxation of a complex, its vibrations, and single points in four functionals, in PySCF, 2 runs (25 atoms): 4,887 to 7,937 s each on 16 vCPUs (AMD EPYC).", "CCSD(T) in a triple-zeta basis, and MP2 in that and a quadruple-zeta one, in PySCF, 2 runs (7 to 8 atoms): 94 to 398 s each on 8 vCPUs (AMD EPYC, Intel Xeon).", "CCSD(T) in a triple-zeta basis, and MP2 in that and a quadruple-zeta one, in PySCF, 2 runs (17 to 18 atoms): 2,773 to 15,304 s each on 32 vCPUs (AMD EPYC, Intel Xeon)."]}